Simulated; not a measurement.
{"property": "nucleation of a metal on a surface: a small cluster, flat against heaped", "metal": "Pd", "atoms": 5, "substrate": "Rh(111)", "series": ["Pd clusters on Rh(111), by the number of atoms", "Clusters of 5 atoms on Rh(111), by the metal", "Clusters of 5 Pd atoms, by the substrate"], "slab": "The slab was cut from the bulk crystal, and its lowest 32 atoms are held. Its cell has 64 atoms.", "method": "Plane-wave PAW DFT, with a dipole correction, a 3×3 k-mesh and 0.15 eV of Gaussian smearing, from which the energies are extrapolated to none. PBEsol (cutoff 420 eV) chose the structures. r²SCAN+rVV10 (450 eV) and RPBE (420 eV) relaxed those again wherever they give a value, with no wider search. Each of these has its own lattice constant. In the DFT code each final energy had a search for lower electronic states with collinear spins, which doesn't try every magnetic order. There is no spin–orbit, zero-point or thermal term, and no vibrations were calculated. The free atom is in each method's lowest state, which needn't be the real atom's.", "search": "The learned potentials PET-MAD-S v1.6.0 and PET-OMat-S v1.0.0 (with D3) relaxed 200 random, grown and altered starts, and any that split or came within 4.3 Å of its periodic image was dropped. PBEsol at 420 eV on a 2×2 k-mesh shifted off Γ began to relax 17 of their low structures, and went on with 2, of which 2 had the full settings. A potential also chose some of the relaxations' steps, but every structure here ends on DFT's own forces (at most 0.06 eV/Å, or 0.08 in the other relaxed methods).", "definitions": "A cluster is heaped if an atom sits on top of others, or stands over 1.2 Å above one and clearly further from the slab, so an upright one counts. Any other is called flat, and can be tilted, puckered or even three-dimensional. Either may be a saddle. One under which a bond of the slab has parted counts apart, as reacted. Reactions, alloying and defects weren't searched for. But for their difference, the energies are of the lower of flat and heaped, and a positive binding is a gain.", "known_errors": "This method missed our own marks against measurements. In r²SCAN+rVV10, dimers' binding on metals had a median error of 47% (0.09 eV; always guessing the measured median gives 34%), too strong in 6 of 14, with the right sign in 10 of 11 changes over 0.1 eV. Lone atoms' binding, nearly all on metals, had a median error of 26% (0.53 eV; always guessing the measured median gives 15%), too strong in 21 of 26, with the right sign in 48 of 62 changes over 0.1 eV. Whether the flat cluster of six is the lower gave the observed wetting in 50 of 59 pairs, and wrongly said 'wets' in 9 and 'does not wet' in 0, while guessing that metals alone are wetted gets 50. No nitride, silica or passivated face was among these. A search of twice the effort from another seed, on 25 random pairs of this sort, ended over 0.1 eV lower for 8 of 129 structures and as much higher for 1 (by at most 1.2 eV, or 11% of that one's binding against free atoms). It found 6 forms that the first hadn't, and missed 3. With a denser mesh (and a metal one layer thicker) or a wider sheet, the binding per atom of 12 clusters of four against free atoms moved by at most 0.09 eV (2%). Heaped less flat moved by at most 0.11 eV (10% of its mean size), but for one case whose new search missed the lowest heap, by 2.0 eV.", "doubts": ["Bulk Pd is magnetic in r²SCAN+rVV10 and RPBE, which the real metal isn't.", "Some of these results are doubtful; see the notes after them."], "energies_eV": {"heaped less flat, for the whole cluster (positive if flat is lower)": {"PBEsol": 1.06, "r²SCAN+rVV10": 1.07, "RPBE": 0.83}, "binding per atom, against lone adatoms": {"PBEsol": 0.42, "r²SCAN+rVV10": 0.4, "RPBE": 0.27}, "binding of the last atom, against a lone adatom": {"PBEsol": 0.68, "r²SCAN+rVV10": 0.65, "RPBE": 0.44}, "energy per atom over the bulk metal": {"PBEsol": 0.31, "r²SCAN+rVV10": 0.33, "RPBE": 0.14}, "binding per atom, against free atoms": {"PBEsol": 4.14, "r²SCAN+rVV10": 4.11, "RPBE": 2.95}, "binding against two clusters, of 3 and 2 atoms": {"PBEsol": 0.93, "r²SCAN+rVV10": 0.89, "RPBE": 0.59}}, "agreement_on_the_sign": {"heaped less flat, for the whole cluster (positive if flat is lower)": "all 3 methods agree", "binding per atom, against lone adatoms": "all 3 methods agree"}, "structures_in_PBEsol": {"surface_cell_ang": [[10.69, 0.0], [5.35, 9.26]], "flat": {"shape": "planar", "raised_atoms": 0, "distances_between_neighbours_ang": [2.67, 2.68, 2.68, 2.72, 2.72, 2.73, 2.73], "each_atom's_nearest_in_the_slab_ang": ["Rh 2.66, Rh 2.66, Rh 2.66", "Rh 2.60, Rh 2.65, Rh 2.65", "Rh 2.60, Rh 2.65, Rh 2.65", "Rh 2.59, Rh 2.61, Rh 2.61", "Rh 2.59, Rh 2.61, Rh 2.61"], "heights_over_the_clean_slab's_highest_atom_but_H_ang": [2.16, 2.14, 2.14, 2.1, 2.1], "largest_move_of_a_slab_atom_but_H_ang": 0.05, "bader_charge_e": -0.26, "atoms'_Hirshfeld_moments_muB": [0.0, 0.0, 0.0, 0.0, 0.0], "moment_of_the_cell_muB": 0.0, "work_function_eV": 4.65, "binding_within_the_cluster_lifted_off_and_frozen_eV": 8.48, "binding_of_that_frozen_cluster_to_the_slab_eV": 12.19, "distance_to_its_periodic_image_ang": 5.3, "atoms_from_its_middle_ang": ["Pd -0.83 0.48 0.04", "Pd 0.56 -1.87 0.01", "Pd 1.90 0.45 0.01", "Pd -2.15 -1.85 -0.03", "Pd 0.53 2.79 -0.03"], "nearest_slab_atoms_ang": ["Rh 1.88 2.04 -2.11", "Rh -0.83 -2.65 -2.11", "Rh 3.21 -0.31 -2.11", "Rh 1.87 -2.63 -2.11", "Rh -2.20 -0.28 -2.11", "Rh -0.86 2.05 -2.11", "Rh 0.51 4.36 -2.12", "Rh -3.52 -2.62 -2.12", "Rh 0.51 -0.30 -2.12"]}, "heaped": {"shape": "three-dimensional", "raised_atoms": 1, "distances_between_neighbours_ang": [2.6, 2.6, 2.6, 2.6, 2.73, 2.74, 2.8, 2.8], "each_atom's_nearest_in_the_slab_ang": ["Rh 2.58, Rh 2.62, Rh 2.65", "Rh 4.09", "Rh 2.55, Rh 2.63, Rh 2.67", "Rh 2.58, Rh 2.62, Rh 2.65", "Rh 2.55, Rh 2.63, Rh 2.67"], "heights_over_the_clean_slab's_highest_atom_but_H_ang": [2.1, 3.82, 2.1, 2.1, 2.1], "largest_move_of_a_slab_atom_but_H_ang": 0.05, "bader_charge_e": -0.15, "atoms'_Hirshfeld_moments_muB": [0.0, 0.0, 0.0, 0.0, 0.0], "moment_of_the_cell_muB": 0.0, "work_function_eV": 4.67, "binding_within_the_cluster_lifted_off_and_frozen_eV": 9.78, "binding_of_that_frozen_cluster_to_the_slab_eV": 9.84, "distance_to_its_periodic_image_ang": 7.0, "atoms_from_its_middle_ang": ["Pd 0.53 1.88 -0.34", "Pd 0.00 0.00 1.37", "Pd -0.53 -1.88 -0.34", "Pd 1.90 -0.48 -0.34", "Pd -1.90 0.48 -0.34"], "nearest_slab_atoms_ang": ["Rh -0.69 1.16 -2.49", "Rh 0.66 -1.18 -2.49", "Rh 3.34 -1.17 -2.42", "Rh 0.65 3.48 -2.42", "Rh -3.38 1.15 -2.41", "Rh -0.69 -3.51 -2.41", "Rh 2.01 1.16 -2.42", "Rh -2.05 -1.18 -2.42"]}}, "lone_adatom": {"binding_against_the_free_atom_eV": {"PBEsol": 3.72, "r²SCAN+rVV10": 3.71, "RPBE": 2.69}, "in_PBEsol": {"each_atom's_nearest_in_the_slab_ang": ["Rh 2.56, Rh 2.56, Rh 2.56"], "heights_over_the_clean_slab's_highest_atom_but_H_ang": [2.04], "largest_move_of_a_slab_atom_but_H_ang": 0.02, "bader_charge_e": -0.02, "atoms'_Hirshfeld_moments_muB": [0.0], "moment_of_the_cell_muB": 0.0, "work_function_eV": 4.91}}, "free_atom's_unpaired_electrons": {"PBEsol": 0.0, "r²SCAN+rVV10": 0.0, "RPBE": 0.0}, "bulk_metal_cohesive_energy_eV": {"PBEsol": 4.44, "r²SCAN+rVV10": 4.44, "RPBE": 3.09}, "clean_slab_in_PBEsol": {"work_function_eV": 5.29}, "other_runs": "Those of the lone adatom, the clean slab and the other references are in this pair's record of two atoms, and each smaller cluster's in its own.", "notes_on_the_results": {"doubts": ["With 4 Pd a learned potential gave a lower structure that came too near its periodic image, such as an endless chain, so a larger cell may hold a lower and longer shape.", "The program questioned the state or energy of the flat cluster in r²SCAN+rVV10 (lower_energy_magnetic_state) and the heaped cluster in r²SCAN+rVV10 (lower_energy_magnetic_state).", "The clean slab is magnetic in r²SCAN+rVV10, which may be an artefact, and the energies there include whatever of that magnetism the metal quenches."]}, "run_times": ["search for a cluster's structures on the learned potential PET-MAD-S v1.6.0 (69 atoms): 354 s on 8 vCPUs (AMD EPYC).", "search for a cluster's structures on the learned potential PET-OMat-S v1.0.0 (69 atoms): 211 s on 8 vCPUs (AMD EPYC).", "PBEsol points of a first look at a cluster (first steps chosen on PET-MAD-S v1.6.0, corrected to them), in the DFT code, 9 runs (69 atoms): 17 to 26 s each on one H100.", "PBEsol points of a first look at a cluster (first steps chosen on PET-OMat-S v1.0.0, corrected to them), in the DFT code, 8 runs (69 atoms): 14 to 29 s each on one H100.", "PBEsol points that relax a cluster, with the search for lower states (first steps chosen on PET-OMat-S v1.0.0, corrected to them), in the DFT code (69 atoms): 33 s on one H100.", "PBEsol points that relax a cluster, with the search for lower states (first steps chosen on PET-MAD-S v1.6.0, corrected to them), in the DFT code (69 atoms): 30 s on one H100.", "r²SCAN+rVV10 points that relax a cluster, with the search for lower states (first steps chosen on PET-OMat-S v1.0.0, corrected to them), in the DFT code (69 atoms): 45 s on one H100.", "RPBE points that relax a cluster, with the search for lower states (first steps chosen on PET-OMat-S v1.0.0, corrected to them), in the DFT code (69 atoms): 34 s on one H100.", "PBEsol single points of a cluster lifted off its slab, with the search for lower states, in the DFT code, 2 runs (5 atoms): 15 to 19 s each on one H100.", "r²SCAN+rVV10 points that relax a cluster, with the search for lower states (first steps chosen on PET-MAD-S v1.6.0, corrected to them), in the DFT code (69 atoms): 42 s on one H100.", "RPBE points that relax a cluster, with the search for lower states (first steps chosen on PET-MAD-S v1.6.0, corrected to them), in the DFT code (69 atoms): 30 s on one H100."]}